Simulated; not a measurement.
{"material": "CoSi", "structure_type": "B20", "space_group": "P2_13 (198)", "method": "Plane-wave PAW DFT, on a perfect, fully ordered crystal. r²SCAN, PBEsol and RPBE each relaxed it at 0 K within its space group, and searched its primitive cell for a lower electronic or magnetic state. Each keeps its own lattice. The main method is r²SCAN, whose lattice and moments any further method takes, with no such search. Spin–orbit coupling is left out unless it's named. The values are thermal means at 295 K over the interpolated bands' Fermi surface, of both spins. ρλ is the resistivity times the mean free path if every state has the same path, and at equal specularity and reflection a lower one usually means that walls and grain boundaries cost less. Its mean is that of the mean conductivity. The ballistic conductance is per area of the named plane. Sheets are counted in the double-zone scheme where the space group sticks bands together. A separate HSE06 run did search for a lower state, and the doubts give its result. These values have no lab check of their own.", "conventional_cell_by_method": {"r²SCAN": {"a_A": 4.3824}, "PBEsol": {"a_A": 4.3857}, "RPBE": {"a_A": 4.4589}}, "primitive_cell_in_r²SCAN": {"vectors_A": [[4.3824, 0.0, 0.0], [0.0, 4.3824, 0.0], [0.0, 0.0, 4.3824]], "fractional_sites": [["Co", 0.1456, 0.1456, 0.1456], ["Co", 0.3544, 0.8544, 0.6456], ["Co", 0.8544, 0.6456, 0.3544], ["Co", 0.6456, 0.3544, 0.8544], ["Si", 0.8436, 0.8436, 0.8436], ["Si", 0.6564, 0.1564, 0.3436], ["Si", 0.1564, 0.3436, 0.6564], ["Si", 0.3436, 0.6564, 0.1564]]}, "doubts": ["Some of these results are doubtful; see the notes after them."], "by_method": {"r²SCAN": {"rho_lambda_1e-16_ohm_m2": 114.0, "ballistic_conductance_1e15_S_m2": {"(001)": 0.0653, "(110)": 0.0657, "(111)": 0.0671, "mean over all planes": 0.0659}, "area_of_both_spins_per_A2": 2.68, "mean_speed_1e5_m_s": 1.78, "states_per_eV_and_atom": 0.141}, "PBEsol": {"rho_lambda_1e-16_ohm_m2": 99.3, "ballistic_conductance_1e15_S_m2": {"(001)": 0.0747, "(110)": 0.0754, "(111)": 0.0771, "mean over all planes": 0.0755}, "area_of_both_spins_per_A2": 3.08, "mean_speed_1e5_m_s": 1.78, "states_per_eV_and_atom": 0.158}, "RPBE": {"rho_lambda_1e-16_ohm_m2": 100.0, "ballistic_conductance_1e15_S_m2": {"(001)": 0.0742, "(110)": 0.0745, "(111)": 0.076, "mean over all planes": 0.0747}, "area_of_both_spins_per_A2": 3.05, "mean_speed_1e5_m_s": 1.68, "states_per_eV_and_atom": 0.172}, "r²SCAN with spin–orbit coupling": {"rho_lambda_1e-16_ohm_m2": 115.0, "ballistic_conductance_1e15_S_m2": {"(001)": 0.0645, "(110)": 0.0651, "(111)": 0.0665, "mean over all planes": 0.0652}, "area_of_both_spins_per_A2": 2.66, "mean_speed_1e5_m_s": 1.77, "states_per_eV_and_atom": 0.14}, "LAK": {"rho_lambda_1e-16_ohm_m2": 130.0, "ballistic_conductance_1e15_S_m2": {"(001)": 0.0574, "(110)": 0.0577, "(111)": 0.0589, "mean over all planes": 0.0578}, "area_of_both_spins_per_A2": 2.36, "mean_speed_1e5_m_s": 1.72, "states_per_eV_and_atom": 0.129}, "TASK": {"rho_lambda_1e-16_ohm_m2": 114.0, "ballistic_conductance_1e15_S_m2": {"(001)": 0.0649, "(110)": 0.0657, "(111)": 0.0674, "mean over all planes": 0.0658}, "area_of_both_spins_per_A2": 2.68, "mean_speed_1e5_m_s": 1.9, "states_per_eV_and_atom": 0.133}, "HSE06": {"rho_lambda_1e-16_ohm_m2": 322.0, "ballistic_conductance_1e15_S_m2": {"(001)": 0.0234, "(110)": 0.0233, "(111)": 0.0234, "mean over all planes": 0.0233}, "area_of_both_spins_per_A2": 0.949, "mean_speed_1e5_m_s": 2.21, "states_per_eV_and_atom": 0.0431}}, "mean_rho_lambda": {"range_across_methods_as_percent_of_their_mean": 160.0, "over_copper's_in_the_same_functional": {"r²SCAN": 17.3, "PBEsol": 15.2, "RPBE": 14.5, "r²SCAN with spin–orbit coupling": 17.5, "LAK": 19.7, "TASK": 17.3, "HSE06": 48.9}}, "sheets_in_r²SCAN_at_0_K_with_at_least_1_percent_of_the_area": [{"copies": 1, "form": "closed, around holes", "percent_of_the_area": 56.0, "mean_speed_1e5_m_s": 0.54}, {"copies": 2, "form": "closed, around electrons", "percent_of_the_area": 44.0, "mean_speed_1e5_m_s": 2.42}], "percent_of_the_projected_states_within_0.1_eV_of_the_Fermi_level_in_r²SCAN": {"Co s": 1, "Co p": 1, "Co d": 83, "Si s": 2, "Si p": 12}, "notes_on_the_results": {"doubts": ["In HSE06 the program warned of a possible lower state, with a gap or unpaired spins, though true metals can get that warning too. A search of the primitive cell found one 50 meV an atom lower, with moments of up to 1.06 µB. All other HSE06 values here are of the higher state. In HSE06 the lower one's mean ρλ is 48e-16 Ω m², or 0.149 times the higher one's. Hybrids tend to overstate metals' magnetism, and no finer mesh was tried, so the real crystal may have no such state."]}, "run_times": ["r²SCAN relaxation of the crystal, with a search for lower electronic states, in the DFT code (8 atoms): 58 s on 16 vCPUs (AMD EPYC).", "PBEsol relaxation of the crystal, with a search for lower electronic states, in the DFT code (8 atoms): 16 s on one H200.", "RPBE relaxation of the crystal, with a search for lower electronic states, in the DFT code (8 atoms): 18 s on one H200.", "r²SCAN Fermi surface, in the DFT code (8 atoms): 13 s on 16 vCPUs (AMD EPYC).", "PBEsol Fermi surface, in the DFT code (8 atoms): 7 s on 16 vCPUs (AMD EPYC).", "RPBE Fermi surface, in the DFT code (8 atoms): 6 s on 16 vCPUs (AMD EPYC).", "r²SCAN with spin–orbit coupling Fermi surface, in the DFT code (8 atoms): 26 s on 16 vCPUs (AMD EPYC).", "LAK Fermi surface, in the DFT code (8 atoms): 10 s on 16 vCPUs (AMD EPYC).", "TASK Fermi surface, in the DFT code (8 atoms): 10 s on 16 vCPUs (AMD EPYC).", "HSE06 Fermi surface, in the DFT code (8 atoms): 27 s on 16 vCPUs (AMD EPYC).", "HSE06 Fermi surface after a search for lower electronic states, in the DFT code (8 atoms): 411 s on 16 vCPUs (AMD EPYC)."]}